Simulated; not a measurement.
{"title": "Diffusion of Pd through NbC, as an interstitial", "series": ["Guests in NbC, between the sites", "Pd in conducting carbides, between the sites"], "method": "Plane-wave PAW DFT in our DFT code, in a neutral periodic cell of the ideal crystal, of fixed size, at 0 K, with no zero-point energy or spin–orbit coupling. The learned potential PET-OMat-S 1.0 proposed starting structures, and gives none of the values. r²SCAN relaxed them with quicker settings: a 2×2×2 k-mesh, a smearing of 0.2 eV, coarser grids, larger cores for a host's late metals, and plane waves that fade out around 390 eV. r²SCAN's energies are single points at those structures, on a 5×5×5 mesh (interpolated from a coarser one) with that cutoff at 390 eV and a search for lower electronic and magnetic states, and are extrapolated from a smearing of 0.1 eV to none. PBEsol, RPBE and optB86b-vdW gave single points on the coarse mesh, with spin only where r²SCAN has moments and with those structures stretched to each one's own lattice, and take r²SCAN's correction for the mesh.", "search": "The potential found 7 forms and tried 44 paths between them. r²SCAN then made 9 relaxations, screened the saddles that could matter by single points, and made 5 climbing-image elastic bands, from bent starts. No saddle's vibrations were calculated. The search lets the guest push out a host atom that stays near, but adds no other defect to the ideal crystal. This is diffusion through the perfect lattice, while in a real film grain boundaries are often much faster.", "definitions": "The migration barrier is the highest saddle of the lowest path found on which the guest can travel without end, over the defect's lowest form. The highest saddle over the guest's own element is the solution energy plus the barrier. The guest comes from face-centred cubic Pd. The host's formation energy takes its carbon from diamond. A relaxation volume is by how much the defect would swell a free crystal, and directions are on the conventional cell's three axes.", "known_errors": "Interstitials' barriers in compounds haven't been checked against measurements. In tests, a final mesh 1.6 times as dense moved 9 barriers by 0.01 eV on average (0.4% of their size, and 0.03 eV at most), and 21 vacancies' formation energies by 0.03 eV on average (1.4% of their size, and 0.13 eV at most). Cells of twice the size moved 14 barriers by 0.09 eV on average (3.0% of their size, and 0.39 eV at most), and 12 vacancies' formation energies by 0.07 eV on average (2.3% of their size, and 0.29 eV at most). VASP in our DFT code's place moved 7 barriers by 0.01 eV on average (0.3% of their size, and 0.02 eV at most), and 4 vacancies' formation energies by 0.01 eV on average (0.3% of their size, and 0.02 eV at most). The search can miss a lower path or form. Of 53 routes that a test searched again, twice as hard and with other potentials, 4 ended with a saddle or a resting form over 0.1 eV lower, and 2 with one that much higher, by up to 23% of the barrier. ", "host": {"name": "NbC", "structure": "rock salt", "space_group": "Fm-3m (225)", "r²SCAN lattice constants, Å": [4.482, 4.482, 4.482], "r²SCAN bulk modulus, GPa": 311, "supercell": "128 sites, at least 12.68 Å from their images", "formation energy, eV per atom": {"r²SCAN": -0.69, "PBEsol": -0.63, "RPBE": -0.61, "optB86b-vdW": -0.65}, "r²SCAN mean Bader charges, e": {"Nb": 1.85, "C": -1.85}, "r²SCAN chemical potentials, in eV from the pure elements'": {"Nb-rich (where C vacancies cost nothing)": {"Nb": -1.32, "C": -0.06}, "C-rich": {"Nb": -1.38, "C": 0.0}}}, "values": {"migration barrier, eV": {"r²SCAN": 2.48, "PBEsol": 3.02, "RPBE": 2.68, "optB86b-vdW": 2.76}, "solution energy, eV": {"r²SCAN": 7.06, "PBEsol": 6.82, "RPBE": 6.78, "optB86b-vdW": 6.93}, "highest saddle over the guest's own element, eV": {"r²SCAN": 9.55, "PBEsol": 9.84, "RPBE": 9.45, "optB86b-vdW": 9.69}, "directions": "That barrier is for travel in all three dimensions.", "with the guest never resting on a host atom's site": {"lowest such form over the lowest of all, eV": {"r²SCAN": 0.53, "PBEsol": 1.03, "RPBE": 0.8, "optB86b-vdW": 0.86}, "migration barrier from that form, eV": {"r²SCAN": 1.95, "PBEsol": 1.99, "RPBE": 1.87, "optB86b-vdW": 1.9}}, "agreement": "r²SCAN, PBEsol, RPBE and optB86b-vdW put the migration barrier from 2.48 to 3.02 eV, a spread of 22% of r²SCAN's value."}, "rates": {"about": "Each is log₁₀ of a rate in s⁻¹, as ν exp(−E/kT) with that functional's energy. ν is 4.2 THz, the frequency in a sine-shaped well of the limiting hop's r²SCAN height, length and mass. That leaves out the entropy and the number of equivalent hops, which can add two or more decades, and an error of 0.1 eV is 0.75 decades at 400 °C.", "one interstitial's passages over the highest saddle": {"100 °C": {"r²SCAN": -20.9, "PBEsol": -28.2, "RPBE": -23.5, "optB86b-vdW": -24.7}, "400 °C": {"r²SCAN": -6.0, "PBEsol": -10.0, "RPBE": -7.4, "optB86b-vdW": -8.0}, "800 °C": {"r²SCAN": 1.0, "PBEsol": -1.6, "RPBE": 0.1, "optB86b-vdW": -0.3}}}, "the lowest form, in r²SCAN": {"form": "The guest is on a site of C, 0.06 Å from its centre. An atom of C (2.1 Å from the guest) lies off the sites, 1.51 Å from an atom of C.", "guest's nearest atoms' distances, Å": {"C": [2.13], "Nb": [2.47, 2.47, 2.5, 2.5, 2.53, 2.56]}, "guest's Bader charge, e": -0.85, "guest's Bader volume, Å³": 15.9, "guest's moment, μB": 0.0, "relaxation volume, Å³": 19.8, "atoms around the guest (x y z from it, Å)": "C 1.04 1.04 1.54; Nb 0.01 -2.47 -0.08; Nb -2.47 0.01 -0.08; Nb 2.50 0.07 -0.13; Nb 0.07 2.50 -0.13; Nb 0.00 0.00 -2.53; Nb -0.23 -0.23 2.54; C 0.15 2.08 2.17; C 2.08 0.15 2.17; C 2.25 -2.21 -0.05; C -2.21 2.25 -0.05; C -2.24 -2.24 -0.07; C -0.02 -2.32 2.21; C -2.32 -0.02 2.21; C 0.01 -2.24 -2.30; C -2.24 0.01 -2.30; C 2.26 0.02 -2.31; C 0.02 2.26 -2.31; C 2.36 2.36 -0.12"}, "the highest saddle, in r²SCAN": {"on a hop in which": "the guest moves 2.24 Å", "guest's nearest atoms' distances, Å": {"C": [1.96, 1.96], "Nb": [2.25, 2.26]}, "guest's Bader charge, e": -0.24, "guest's Bader volume, Å³": 12.8, "guest's moment, μB": 0.0, "relaxation volume, Å³": 24.6, "atoms around the guest (x y z from it, Å)": "C -1.37 0.00 1.39; C 1.39 0.00 -1.38; Nb -1.59 0.01 -1.59; Nb 1.60 -0.01 1.59; C -1.17 -2.21 -1.17; Nb -1.16 -2.22 1.17; Nb -1.16 2.22 1.17; Nb 1.17 -2.22 -1.16; Nb 1.17 2.22 -1.16; C -1.17 2.22 -1.17; C 1.18 2.21 1.18; C 1.18 -2.22 1.18"}, "path": {"about": "Energies here are r²SCAN's with the quicker settings, over form A, which is the lowest with the final ones. These hops can be repeated without end, and each round advances the guest by 2.24 Å along [0 1 0] on average.", "forms": {"A": {"energy, eV": 0.0, "form": "The guest is on a site of C, 0.06 Å from its centre. An atom of C (2.1 Å from the guest) lies off the sites, 1.51 Å from an atom of C."}, "B": {"energy, eV": 0.09, "form": "The guest is on a site of C, 0.03 Å from its centre. An atom of C (2.1 Å from the guest) lies off the sites, 1.42 Å from an atom of C."}, "C": {"energy, eV": 0.66, "form": "The guest lies off the sites, 1.94 Å from the nearest."}}, "hops": [{"from": "A", "to": "B", "in which": "an atom of C moves 0.5 Å", "top, eV": 0.28}, {"from": "B", "to": "C", "in which": "the guest moves 1.91 Å and an atom of C moves 1.9 Å", "top, eV": 2.42}, {"from": "C", "to": "B", "in which": "the guest moves 1.91 Å and an atom of C moves 1.9 Å", "top, eV": 2.42}, {"from": "B", "to": "B", "in which": "an atom of C moves 1.49 Å", "top, eV": 0.42}, {"from": "B", "to": "A", "in which": "an atom of C moves 0.5 Å", "top, eV": 0.28}]}, "notes_on_the_results": {"doubts": ["In PBEsol and RPBE, unlike r²SCAN, this ideal crystal would gain by forming vacancies or its elements at any chemical potentials, so they have no values at the limits. In PBEsol that may come only from a slight distortion of the perfect supercell."]}, "run_times": ["r²SCAN relaxation of the perfect supercell, in our DFT code (128 atoms): 99 s on 16 vCPUs (AMD EPYC).", "r²SCAN single points at the full cutoff, on the fine mesh with a search for lower electronic states, and on the coarse mesh, in our DFT code (128 atoms): 658 s on 16 vCPUs (AMD EPYC).", "single points in PBEsol, RPBE, optB86b-vdW, in our DFT code (128 atoms): 96 s on 8 vCPUs (AMD EPYC).", "relaxations of a reference crystal or molecule in each functional, in our DFT code, 8 runs (1 to 8 atoms): 4 to 12 s each on 8 vCPUs (AMD EPYC, Intel Xeon).", "a search for forms and paths with the learned potential PET-OMat-S 1.0, which only proposes structures (129 atoms): 524 s on 8 vCPUs (Intel Xeon).", "a stretch of the search for the lowest path, which is many r²SCAN relaxations and elastic bands, in our DFT code (129 atoms): 113 s on one H100.", "r²SCAN single points at the full cutoff, on the fine mesh with a search for lower electronic states, and on the coarse mesh, in our DFT code, 5 runs (129 atoms): 26 to 36 s each on one H100.", "single points in PBEsol, RPBE, optB86b-vdW, in our DFT code (129 atoms): 25 s on one H100."]}